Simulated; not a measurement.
{"series": "Diffusion of Ru in place of Al, with one Al vacancy, along grain boundaries of CoAl (CsCl type)", "what_changes": "the boundary", "about": "These values are gathered from the members' own records, and the series may have further members that aren't given here. A pair of members is compared in the methods that have both. The methods disagree on it if two put it in opposite orders, each by more than any stated margin, and it's otherwise too close to tell if one is within that margin. Signs are counted likewise. A percentage is null where the mean size is within the margin. Agreement between methods doesn't show that they're right.", "quantities": [{"quantity": "migration barrier in the easiest direction, in eV", "methods_and_checks": ["Each migration barrier counts from the lowest state in its own cell, so a boundary that binds the mover can have a higher one than the crystal and still carry more. A migration barrier leaves out the cost of forming the defect. Antisites weren't sought beside a guest, while one of the host's own defects stands for any small group that was found with that atom less or more. Too few measurements could be compared to pass or fail our migration barriers in conducting compounds. The mean error of r²SCAN was 1.56 eV for 3 loosely measured activation energies of guests in films of TiN (205% of their size, with all of ours too high). Such measurements disagree widely, and a film may have open gaps between its grains."], "members": [{"member": "Σ3 (112)[1-10] symmetric tilt boundary"}, {"member": "Σ5 (310)[001] symmetric tilt boundary"}]}, {"quantity": "segregation energy of the lowest state, in eV (negative where it's bound)"}, {"quantity": "migration barrier in the easiest direction less the perfect crystal's, in eV", "methods_and_checks": ["Each migration barrier counts from the lowest state in its own cell, so a boundary that binds the mover can have a higher one than the crystal and still carry more. A migration barrier leaves out the cost of forming the defect. Antisites weren't sought beside a guest, while one of the host's own defects stands for any small group that was found with that atom less or more. Too few measurements could be compared to pass or fail our migration barriers in conducting compounds. The mean error of r²SCAN was 1.56 eV for 3 loosely measured activation energies of guests in films of TiN (205% of their size, with all of ours too high). Such measurements disagree widely, and a film may have open gaps between its grains."], "members": [{"member": "Σ3 (112)[1-10] symmetric tilt boundary"}, {"member": "Σ5 (310)[001] symmetric tilt boundary"}]}, {"quantity": "activation energy of that mover's dilute flux in the easiest direction less the perfect crystal's, in eV (with the segregation energy counted)", "methods_and_checks": ["Each migration barrier counts from the lowest state in its own cell, so a boundary that binds the mover can have a higher one than the crystal and still carry more. A migration barrier leaves out the cost of forming the defect. Antisites weren't sought beside a guest, while one of the host's own defects stands for any small group that was found with that atom less or more. Too few measurements could be compared to pass or fail our migration barriers in conducting compounds. The mean error of r²SCAN was 1.56 eV for 3 loosely measured activation energies of guests in films of TiN (205% of their size, with all of ours too high). Such measurements disagree widely, and a film may have open gaps between its grains. "]}]}